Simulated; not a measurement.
{"subject": "Diffusion of B along the Σ11 (113)[1-10] symmetric tilt boundary of Rh (fcc)", "series": ["Solutes and the host's own atoms diffusing along the Σ11 (113)[1-10] symmetric tilt boundary of Rh (fcc), in which the moving element changes", "Diffusion of B along grain boundaries of Rh (fcc), in which the boundary changes", "Diffusion of B along the Σ11 (113)[1-10] symmetric tilt boundary of metals, in which the host changes"], "method": "Plane-wave PAW r²SCAN, at a cutoff of 450 eV, with no spin–orbit coupling, zero-point energy, tunnelling or entropy. The periodic cell has 168 sites and one defect, 8.9 Å from its images. Its size is fixed, as are the atoms at its second boundary, 13.9 Å away. The perfect crystal's cell has 108 sites, and meshes that are about as dense. A learned potential proposed the defect's forms and the hops between them, some of several atoms at once, within about 4.5 Å of the boundary. An optimiser of ours then relaxed on r²SCAN's forces the forms that might be lowest, and the forms and saddles of the lowest routes, aiming at 0.03 eV/Å, on 5 k-points and with a Gaussian smearing of 0.25 eV. Those runs had no spin. Hops in which atoms pass from site to site in a ring round the cell were left out. Each relaxed hop was traced from end to end, in steps that move no atom by more than about 1 Å, so a short one may have no points but its ends and its top. No frequencies were calculated. Each energy is a single point on 24 k-points, with a search for lower electronic states, extrapolated from a smearing of 0.15 eV. There the program solves a few k-points and interpolates to the rest, and the search's trials take a coarser mesh. The other methods are such single points on r²SCAN's deciding structures, on 24 k-points, scaled to their own volume of Rh: PBEsol (360 eV, lengths × 0.9943) and RPBE (360 eV, lengths × 1.0142). Lengths, charges and moments are r²SCAN's. A route is a chain of hops that carries B on without end, at least partly along the named direction, and its migration barrier is its highest point over that defect's lowest form. Each activation energy counts from the lowest state in its own cell, so where the boundary binds the mover it can have a higher one than the crystal and still carry more. An activation energy adds the cost of forming that defect from the lowest state of B in the same cell, with the host's atoms taken from or given to the perfect crystal. B was made to travel only as an interstitial.", "known_errors": "In random cases without a gap, a second search, twice as hard and on another potential, changed the easiest direction's value by 0.03 eV on average (2% of the mean value), and by over 0.1 eV in 4 of 32, and the other direction's by 0.02 eV on average (1% of the mean value), and by over 0.1 eV in 3 of 32. In tests, mostly of metals' grain boundaries, a new search in a cell of about twice the area changed the easiest direction's value by 0.15 eV on average (8% of the mean value), and by over 0.1 eV in 7 of 12, and the other direction's by 0.13 eV on average (6% of the mean value), and by over 0.1 eV in 3 of 11. One ordered boundary or interface at 0 K isn't a real one, which is more disordered and has many routes.", "lab_check": "This sort missed its lab check, of activation energies in metals. Differences between guests in one metal were off by 0.41 eV, or 148% of their measured size. Differences between metals' self-diffusion were off by 0.50 eV, or 54% of their measured size. Most guests' measurements are of the triple product, which includes segregation, and were compared with the route's top over the guest in the perfect crystal. The median of three of our higher-energy boundaries stood for a polycrystal. Each was taken in its easiest direction, though a real polycrystal needs the harder ones too.", "clean_boundary": {"method": "r²SCAN", "crystal": "fcc", "sigma": 11, "disorientation_deg": 50.48, "energy_J_m2": 0.515, "excess_volume_A": 0.12, "work_of_separation_J_m2": 4.86, "roomiest_hole_radius_A": 2.05, "roomiest_hole_radius_in_the_bulk_A": 1.9, "repeat_in_coincidence_cells": 1, "found_by": "A search of 3,020 trials on interatomic potentials, ranked by the learned PET-MAD, varied the grains' slide, the boundary's number of atoms and its repeat, at the crystal's composition. r²SCAN relaxed the lowest candidates, and this is the lowest of those that ended soundly, or the simplest that ties with it."}, "in_the_perfect_crystal": [{"defect": "B on a site", "searched": {"PET-MAD": {"starts": 5, "forms": 1}, "r²SCAN": {"forms": 1}}, "forms": [{"form": "A", "B": {"neighbours_A": {"Rh": [2.03, 2.03, 2.03, 2.03]}, "next_atom_beyond_those_A": 2.49, "Voronoi_volume_A3": 12.1, "from_the_nearest_Rh_site_A": 1.3, "Bader_charge_e": 0.33}, "over_the_lowest_form_eV": {"r²SCAN": 0.0}}], "lowest_form_over_the_lowest_state_of_B_here_eV": {"r²SCAN": 1.23, "PBEsol": 1.35, "RPBE": 1.25}}, {"defect": "B as an interstitial", "searched": {"PET-MAD": {"starts": 23, "forms": 2, "paths": 8}, "r²SCAN": {"forms": 2, "paths": 1, "further_tops_looked_at": 4}}, "forms": [{"form": "A", "B": {"neighbours_A": {"Rh": [2.03, 2.03, 2.03, 2.03, 2.03, 2.03]}, "next_atom_beyond_those_A": 3.32, "Voronoi_volume_A3": 8.3, "Bader_charge_e": 0.31}, "over_the_lowest_form_eV": {"r²SCAN": 0.0}}], "lowest_form_over_the_lowest_state_of_B_here_eV": {"r²SCAN": 0.0, "PBEsol": 0.0, "RPBE": 0.0}, "main_hops": [{"hop": 1, "between_forms": ["A", "A"], "atoms_that_move_A": [["B", 2.69]], "B_at_the_top": {"neighbours_A": {"Rh": [1.88, 1.88, 1.88, 1.98]}, "next_atom_beyond_those_A": 2.97, "Voronoi_volume_A3": 10.0, "Bader_charge_e": 0.87}, "top_over_its_two_ends_eV": {"r²SCAN": [2.17, 2.17]}, "top_over_the_lowest_form_eV": {"r²SCAN": 2.17}}], "lowest_route_in_any_direction": {"hops_in_a_repeat": 1, "repeat_A": 2.69, "highest_hop": 1, "migration_barrier_eV": {"r²SCAN": 2.17, "PBEsol": 2.31, "RPBE": 2.04}}}], "at_the_boundary": [{"defect": "B on a site", "searched": {"PET-MAD": {"starts": 20, "forms": 4}, "r²SCAN": {"forms": 2}}, "forms": [{"form": "A", "B": {"height_A": 0.0, "neighbours_A": {"Rh": [2.03, 2.1, 2.1, 2.24, 2.24, 2.48, 2.48]}, "next_atom_beyond_those_A": 3.15, "Voronoi_volume_A3": 11.9, "from_the_nearest_Rh_site_A": 1.81, "Bader_charge_e": 0.23}, "over_the_lowest_form_eV": {"r²SCAN": 0.0}}]}, {"defect": "B as an interstitial", "searched": {"PET-MAD": {"starts": 50, "forms": 5, "paths": 41}, "r²SCAN": {"forms": 3, "paths": 3}}, "forms": [{"form": "A", "B": {"height_A": 0.0, "neighbours_A": {"Rh": [2.09, 2.09, 2.12, 2.13, 2.13, 2.13]}, "next_atom_beyond_those_A": 2.6, "Voronoi_volume_A3": 8.9, "Bader_charge_e": 0.21}, "over_the_lowest_form_eV": {"r²SCAN": 0.0}}, {"form": "B", "B": {"height_A": 1.77, "neighbours_A": {"Rh": [2.02, 2.02, 2.02, 2.02, 2.04, 2.07]}, "next_atom_beyond_those_A": 3.3, "Voronoi_volume_A3": 8.4, "Bader_charge_e": 0.3}, "over_the_lowest_form_eV": {"r²SCAN": 0.8}}, {"form": "C", "B": {"height_A": 0.0, "neighbours_A": {"Rh": [1.91, 1.91, 1.95, 1.96]}, "next_atom_beyond_those_A": 2.59, "Voronoi_volume_A3": 9.7, "Bader_charge_e": 0.71}, "over_the_lowest_form_eV": {"r²SCAN": 1.75}}], "lowest_form_over_the_lowest_state_of_B_here_eV": {"r²SCAN": 0.0, "PBEsol": 0.0, "RPBE": 0.0}, "main_hops": [{"hop": 1, "between_forms": ["A", "C"], "atoms_that_move_A": [["B", 2.55]], "B_at_the_top": {"height_A": 0.0, "neighbours_A": {"Rh": [1.86, 1.92, 1.92]}, "next_atom_beyond_those_A": 2.28, "Voronoi_volume_A3": 9.7, "Bader_charge_e": 0.7}, "top_over_its_two_ends_eV": {"r²SCAN": [1.92, 0.18]}, "top_over_the_lowest_form_eV": {"r²SCAN": 1.92}}, {"hop": 2, "between_forms": ["B", "C"], "atoms_that_move_A": [["B", 2.22]], "B_at_the_top": {"height_A": 0.85, "neighbours_A": {"Rh": [1.86, 1.88, 2.03, 2.19]}, "next_atom_beyond_those_A": 2.44, "Voronoi_volume_A3": 9.5, "Bader_charge_e": 0.65}, "top_over_its_two_ends_eV": {"r²SCAN": [1.35, 0.4]}, "top_over_the_lowest_form_eV": {"r²SCAN": 2.15}}, {"hop": 3, "between_forms": ["A", "B"], "atoms_that_move_A": [["B", 3.21]], "B_at_the_top": {"height_A": 1.23, "neighbours_A": {"Rh": [1.85, 1.94, 1.94, 2.02]}, "next_atom_beyond_those_A": 2.83, "Voronoi_volume_A3": 10.3, "Bader_charge_e": 0.77}, "top_over_its_two_ends_eV": {"r²SCAN": [2.26, 1.46]}, "top_over_the_lowest_form_eV": {"r²SCAN": 2.26}}], "lowest_route_along_[1-10]": {"hops_in_a_repeat": 2, "repeat_A": {"[1-10]": 2.69, "[33-2]": 0.0}, "highest_hop": 1, "migration_barrier_eV": {"r²SCAN": 1.92, "PBEsol": 2.15, "RPBE": 1.81}}, "lowest_route_along_[33-2]": {"hops_in_a_repeat": 3, "repeat_A": {"[1-10]": 4.03, "[33-2]": 4.46}, "highest_hop": 3, "migration_barrier_eV": {"r²SCAN": 2.26, "PBEsol": 2.53, "RPBE": 2.13}}}], "result": {"in the perfect crystal": {"carried_in_r²SCAN_by": "B as an interstitial", "activation_energy_eV": {"r²SCAN": 2.17, "PBEsol": 2.31, "RPBE": 2.04}}, "along [1-10]": {"carried_in_r²SCAN_by": "B as an interstitial", "activation_energy_eV": {"r²SCAN": 1.92, "PBEsol": 2.15, "RPBE": 1.81}}, "along [33-2]": {"carried_in_r²SCAN_by": "B as an interstitial", "activation_energy_eV": {"r²SCAN": 2.26, "PBEsol": 2.53, "RPBE": 2.13}}, "segregation_energy_eV_negative_if_bound": {"r²SCAN": -0.84, "PBEsol": -0.98, "RPBE": -0.75}, "easiest_top_over_the_lowest_state_in_the_perfect_crystal_eV": {"r²SCAN": 1.08, "PBEsol": 1.17, "RPBE": 1.05}, "easiest_direction_less_the_perfect_crystal_eV": {"r²SCAN": -0.24, "PBEsol": -0.15, "RPBE": -0.24}, "agreement": "The methods agree on the sign. In r²SCAN, PBEsol and RPBE the activation energy is lower along the boundary. They span 0.09 eV, or 38% of the largest.", "with_the_segregation_energy_counted": {"about": "That difference plus the segregation energy is the change in the activation energy of the flux of B, while it's dilute and in equilibrium with the perfect crystal. A strongly bound one soon fills its sites, and then gains less.", "easiest_direction_less_the_perfect_crystal_eV": {"r²SCAN": -1.08, "PBEsol": -1.14, "RPBE": -0.99}, "agreement": "The methods agree on the sign. In r²SCAN, PBEsol and RPBE that flux has a lower activation energy along the boundary. They span 0.15 eV, or 13% of the largest."}, "log10_rates": {"about": "The common logarithm of (kT/h) exp(−E/kT), per second, with that activation energy as E. The prefactor is assumed, and entropies and correlation are left out, so it may be off by a few powers of ten.", "at_100_C": {"easiest direction": {"r²SCAN": -13.0, "PBEsol": -16.1, "RPBE": -11.6, "spread": 4.5}, "perfect crystal": {"r²SCAN": -16.4, "PBEsol": -18.3, "RPBE": -14.7, "spread": 3.6}}, "at_400_C": {"easiest direction": {"r²SCAN": -1.2, "PBEsol": -2.9, "RPBE": -0.4, "spread": 2.5}, "perfect crystal": {"r²SCAN": -3.1, "PBEsol": -4.1, "RPBE": -2.1, "spread": 2.0}}}}, "structures": {"of": "B as an interstitial, at the boundary, relaxed in r²SCAN", "cell_A": [[9.4061, 4.4566, 0.0], [0.0, 8.9132, 0.0], [0.0, 0.0, 27.7499]], "boundary_at_z_A": 13.87, "symbols": "Rh Rh Rh Rh Rh Rh Rh Rh Rh Rh Rh Rh Rh Rh Rh Rh Rh Rh Rh Rh Rh Rh Rh Rh Rh Rh Rh Rh Rh Rh Rh Rh Rh Rh Rh Rh Rh Rh Rh Rh Rh Rh Rh Rh Rh Rh Rh Rh Rh Rh Rh Rh Rh Rh Rh Rh Rh Rh Rh Rh Rh Rh Rh Rh Rh Rh Rh Rh Rh Rh Rh Rh Rh Rh Rh Rh Rh Rh Rh Rh Rh Rh Rh Rh Rh Rh Rh Rh Rh Rh Rh Rh Rh Rh Rh Rh Rh Rh Rh Rh Rh Rh Rh Rh Rh Rh Rh Rh Rh Rh Rh Rh Rh Rh Rh Rh Rh Rh Rh Rh Rh Rh Rh Rh Rh Rh Rh Rh Rh Rh Rh Rh Rh Rh Rh Rh Rh Rh Rh Rh Rh Rh Rh Rh Rh Rh Rh Rh Rh Rh Rh Rh Rh Rh Rh Rh Rh Rh Rh Rh Rh Rh Rh Rh Rh Rh Rh Rh B", "lowest_form_A": [[1.34, 3.24, 0.0], [2.69, 1.21, 1.27], [2.69, 1.21, 26.48], [2.69, 7.7, 0.0], [4.03, 5.67, 1.27], [4.03, 5.67, 26.48], [4.03, 12.15, 0.0], [5.38, 10.12, 1.27], [5.38, 10.12, 26.48], [5.38, 7.7, 0.0], [6.72, 5.67, 1.27], [6.72, 5.67, 26.48], [6.72, 12.15, 0.0], [8.06, 10.12, 1.27], [8.06, 10.12, 26.48], [8.06, 7.7, 0.0], [9.41, 5.67, 1.27], [9.41, 5.67, 26.48], [9.41, 12.15, 0.0], [10.75, 10.12, 1.27], [10.75, 10.12, 26.48], [2.69, 3.65, 2.32], [1.34, 1.63, 3.5], [1.34, 4.06, 4.64], [2.68, 2.03, 5.78], [1.34, 0.01, 6.93], [1.34, 2.44, 8.07], [2.69, 0.42, 9.22], [2.69, 2.84, 10.36], [1.34, 0.82, 11.52], [1.34, 3.28, 12.6], [2.73, 1.28, 13.87], [1.34, 3.28, 15.15], [1.34, 0.83, 16.23], [2.69, 2.84, 17.39], [2.69, 0.41, 18.53], [1.34, 2.44, 19.67], [1.34, 0.01, 20.82], [2.68, 2.03, 21.96], [1.34, 4.06, 23.11], [1.34, 1.63, 24.25], [2.68, 3.65, 25.43], [4.03, 8.11, 2.32], [2.69, 6.09, 3.5], [2.69, 8.51, 4.64], [4.03, 6.49, 5.78], [2.69, 4.46, 6.93], [2.69, 6.9, 8.07], [4.03, 4.87, 9.22], [4.04, 7.3, 10.34], [2.69, 5.27, 11.52], [2.72, 7.67, 12.58], [4.04, 5.68, 13.87], [2.72, 7.67, 15.17], [2.69, 5.27, 16.22], [4.04, 7.3, 17.41], [4.03, 4.87, 18.53], [2.69, 6.9, 19.68], [2.69, 4.46, 20.82], [4.03, 6.49, 21.97], [2.69, 8.51, 23.11], [2.69, 6.09, 24.25], [4.03, 8.11, 25.43], [5.37, 12.56, 2.32], [4.03, 10.54, 3.5], [4.03, 12.97, 4.64], [5.37, 10.94, 5.78], [4.03, 8.92, 6.93], [4.03, 11.35, 8.07], [5.38, 9.33, 9.22], [5.37, 11.76, 10.36], [4.05, 9.74, 11.52], [4.04, 12.18, 12.6], [5.37, 10.15, 13.87], [4.04, 12.18, 15.15], [4.05, 9.74, 16.23], [5.37, 11.76, 17.39], [5.38, 9.33, 18.54], [4.03, 11.36, 19.68], [4.03, 8.92, 20.82], [5.37, 10.94, 21.97], [4.03, 12.97, 23.11], [4.03, 10.54, 24.25], [5.37, 12.56, 25.43], [6.72, 8.11, 2.32], [5.38, 6.09, 3.5], [5.37, 8.51, 4.64], [6.72, 6.49, 5.78], [5.37, 4.46, 6.93], [5.38, 6.9, 8.06], [6.71, 4.87, 9.22], [6.72, 7.3, 10.36], [5.37, 5.29, 11.54], [5.38, 7.72, 12.6], [6.71, 5.69, 13.87], [5.37, 7.72, 15.15], [5.37, 5.29, 16.21], [6.72, 7.3, 17.39], [6.71, 4.87, 18.54], [5.38, 6.9, 19.69], [5.37, 4.46, 20.82], [6.72, 6.49, 21.97], [5.37, 8.51, 23.11], [5.37, 6.09, 24.25], [6.72, 8.11, 25.43], [8.06, 12.56, 2.32], [6.72, 10.54, 3.5], [6.72, 12.97, 4.64], [8.06, 10.94, 5.78], [6.72, 8.92, 6.93], [6.71, 11.35, 8.06], [8.06, 9.33, 9.22], [8.05, 11.76, 10.34], [6.72, 9.74, 11.54], [6.71, 12.18, 12.6], [8.05, 10.13, 13.87], [6.71, 12.18, 15.15], [6.72, 9.74, 16.21], [8.05, 11.76, 17.41], [8.06, 9.33, 18.53], [6.71, 11.35, 19.69], [6.72, 8.92, 20.82], [8.06, 10.94, 21.97], [6.72, 12.97, 23.11], [6.72, 10.54, 24.25], [8.06, 12.56, 25.43], [9.4, 8.11, 2.32], [8.06, 6.09, 3.5], [8.06, 8.51, 4.64], [9.4, 6.49, 5.78], [8.06, 4.46, 6.93], [8.06, 6.9, 8.07], [9.4, 4.87, 9.22], [9.4, 7.29, 10.36], [8.04, 5.28, 11.52], [8.05, 7.73, 12.6], [9.36, 5.74, 13.87], [8.05, 7.73, 15.15], [8.04, 5.28, 16.23], [9.4, 7.29, 17.39], [9.4, 4.87, 18.53], [8.06, 6.9, 19.68], [8.06, 4.46, 20.82], [9.4, 6.49, 21.96], [8.06, 8.51, 23.11], [8.06, 6.09, 24.25], [9.4, 8.11, 25.43], [10.75, 12.56, 2.32], [9.4, 10.54, 3.5], [9.4, 12.97, 4.64], [10.75, 10.94, 5.78], [9.4, 8.92, 6.93], [9.4, 11.35, 8.07], [10.75, 9.32, 9.21], [10.75, 11.74, 10.33], [9.4, 9.72, 11.52], [9.36, 12.13, 12.58], [10.75, 10.12, 13.87], [9.36, 12.13, 15.17], [9.4, 9.73, 16.22], [10.75, 11.74, 17.41], [10.75, 9.32, 18.54], [9.4, 11.35, 19.68], [9.4, 8.92, 20.82], [10.75, 10.94, 21.97], [9.4, 12.97, 23.11], [9.4, 10.54, 24.25], [10.75, 12.56, 25.43], [1.34, 8.64, 13.87]], "top_of_the_easiest_route_A": [[1.34, 3.24, 0.0], [2.69, 1.21, 1.27], [2.69, 1.21, 26.48], [2.69, 7.7, 0.0], [4.03, 5.67, 1.27], [4.03, 5.67, 26.48], [4.03, 12.15, 0.0], [5.38, 10.12, 1.27], [5.38, 10.12, 26.48], [5.38, 7.7, 0.0], [6.72, 5.67, 1.27], [6.72, 5.67, 26.48], [6.72, 12.15, 0.0], [8.06, 10.12, 1.27], [8.06, 10.12, 26.48], [8.06, 7.7, 0.0], [9.41, 5.67, 1.27], [9.41, 5.67, 26.48], [9.41, 12.15, 0.0], [10.75, 10.12, 1.27], [10.75, 10.12, 26.48], [2.69, 3.65, 2.32], [1.34, 1.63, 3.5], [1.34, 4.06, 4.64], [2.69, 2.03, 5.78], [1.34, 0.01, 6.92], [1.34, 2.44, 8.06], [2.69, 0.42, 9.21], [2.69, 2.85, 10.34], [1.32, 0.81, 11.5], [1.35, 3.15, 12.56], [2.67, 1.25, 13.87], [1.35, 3.15, 15.19], [1.33, 0.81, 16.25], [2.69, 2.85, 17.41], [2.7, 0.42, 18.54], [1.34, 2.44, 19.68], [1.34, 0.01, 20.83], [2.69, 2.03, 21.97], [1.34, 4.06, 23.12], [1.34, 1.63, 24.25], [2.69, 3.65, 25.43], [4.03, 8.11, 2.32], [2.69, 6.09, 3.5], [2.68, 8.51, 4.64], [4.03, 6.49, 5.78], [2.68, 4.46, 6.92], [2.69, 6.9, 8.06], [4.03, 4.88, 9.22], [4.06, 7.3, 10.32], [2.66, 5.28, 11.53], [2.75, 7.83, 12.45], [3.96, 5.7, 13.87], [2.75, 7.83, 15.3], [2.66, 5.28, 16.22], [4.06, 7.3, 17.43], [4.03, 4.88, 18.53], [2.69, 6.9, 19.69], [2.68, 4.46, 20.83], [4.03, 6.49, 21.97], [2.68, 8.51, 23.11], [2.69, 6.09, 24.25], [4.03, 8.11, 25.43], [5.37, 12.56, 2.32], [4.03, 10.54, 3.5], [4.03, 12.97, 4.64], [5.37, 10.95, 5.78], [4.03, 8.92, 6.92], [4.03, 11.36, 8.07], [5.38, 9.33, 9.2], [5.38, 11.78, 10.35], [4.08, 9.82, 11.52], [4.02, 12.2, 12.6], [5.33, 10.16, 13.87], [4.02, 12.2, 15.15], [4.08, 9.82, 16.23], [5.38, 11.78, 17.4], [5.38, 9.33, 18.55], [4.03, 11.36, 19.68], [4.03, 8.92, 20.83], [5.37, 10.95, 21.97], [4.03, 12.97, 23.12], [4.03, 10.54, 24.25], [5.37, 12.56, 25.43], [6.72, 8.11, 2.32], [5.37, 6.09, 3.5], [5.37, 8.51, 4.63], [6.72, 6.49, 5.77], [5.37, 4.47, 6.93], [5.38, 6.9, 8.06], [6.72, 4.88, 9.22], [6.72, 7.29, 10.35], [5.36, 5.29, 11.55], [5.38, 7.74, 12.6], [6.69, 5.69, 13.87], [5.38, 7.74, 15.15], [5.36, 5.3, 16.2], [6.72, 7.29, 17.4], [6.72, 4.87, 18.53], [5.38, 6.9, 19.69], [5.37, 4.47, 20.82], [6.72, 6.49, 21.98], [5.37, 8.51, 23.12], [5.37, 6.09, 24.25], [6.72, 8.11, 25.43], [8.06, 12.56, 2.32], [6.72, 10.54, 3.5], [6.72, 12.97, 4.63], [8.06, 10.95, 5.78], [6.71, 8.92, 6.91], [6.72, 11.36, 8.06], [8.05, 9.33, 9.19], [8.07, 11.76, 10.36], [6.71, 9.74, 11.52], [6.72, 12.18, 12.6], [7.91, 10.15, 13.87], [6.72, 12.18, 15.15], [6.71, 9.74, 16.23], [8.07, 11.76, 17.39], [8.05, 9.33, 18.56], [6.72, 11.36, 19.68], [6.71, 8.92, 20.84], [8.06, 10.95, 21.98], [6.72, 12.97, 23.12], [6.72, 10.54, 24.25], [8.06, 12.56, 25.43], [9.4, 8.11, 2.32], [8.06, 6.09, 3.5], [8.06, 8.51, 4.63], [9.4, 6.49, 5.78], [8.06, 4.47, 6.92], [8.06, 6.9, 8.06], [9.4, 4.87, 9.2], [9.39, 7.28, 10.33], [8.06, 5.27, 11.54], [8.05, 7.7, 12.6], [9.38, 5.66, 13.87], [8.05, 7.7, 15.15], [8.06, 5.27, 16.21], [9.39, 7.28, 17.42], [9.4, 4.87, 18.55], [8.06, 6.9, 19.69], [8.06, 4.47, 20.83], [9.4, 6.49, 21.97], [8.06, 8.51, 23.12], [8.06, 6.09, 24.25], [9.4, 8.11, 25.43], [10.75, 12.56, 2.32], [9.4, 10.54, 3.5], [9.4, 12.97, 4.64], [10.75, 10.94, 5.78], [9.4, 8.92, 6.91], [9.4, 11.35, 8.06], [10.74, 9.32, 9.2], [10.74, 11.74, 10.32], [9.38, 9.7, 11.46], [9.44, 12.13, 12.61], [10.35, 9.7, 13.87], [9.44, 12.13, 15.14], [9.38, 9.71, 16.29], [10.74, 11.74, 17.43], [10.74, 9.32, 18.55], [9.4, 11.35, 19.69], [9.4, 8.92, 20.84], [10.75, 10.94, 21.97], [9.4, 12.97, 23.11], [9.4, 10.54, 24.25], [10.75, 12.56, 25.43], [1.96, 6.8, 13.88]]}, "run_times": ["search for forms and paths on the learned potential PET-MAD, 11 runs (108 to 169 atoms): 2 to 482 s each on 8 vCPUs (AMD EPYC, Intel Xeon).", "search for forms and paths on the learned potential PET-MAD (169 atoms): 942 s on 16 vCPUs (AMD EPYC).", "r²SCAN relaxations of forms, paths and saddles in the DFT code, 7 runs (168 to 169 atoms): 239 to 673 s each on 16 vCPUs (AMD EPYC, Intel Xeon).", "r²SCAN single point, with a search for lower electronic states, in the DFT code, 10 runs (108 to 169 atoms): 33 to 99 s each on one H100.", "PBEsol stresses of the perfect crystal, for its lattice, in the DFT code (1 atoms): 6 s on 16 vCPUs (AMD EPYC).", "PBEsol single point, with a search for lower electronic states, in the DFT code, 5 runs (168 to 169 atoms): 28 to 37 s each on one H100.", "RPBE stresses of the perfect crystal, for its lattice, in the DFT code (1 atoms): 5 s on 16 vCPUs (AMD EPYC).", "RPBE single point, with a search for lower electronic states, in the DFT code, 4 runs (168 to 169 atoms): 31 to 49 s each on one H100.", "r²SCAN single point, with a search for lower electronic states, in the DFT code, 2 runs (108 to 168 atoms): 39 to 84 s each on one H200.", "RPBE single point, with a search for lower electronic states, in the DFT code (168 atoms): 39 s on one H200.", "r²SCAN relaxations of forms, paths and saddles in the DFT code, 5 runs (108 to 109 atoms): 263 to 1,301 s each on 8 vCPUs (AMD EPYC, Intel Xeon).", "PBEsol single point, with a search for lower electronic states, in the DFT code, 4 runs (108 to 109 atoms): 139 to 710 s each on 8 vCPUs (AMD EPYC, Intel Xeon).", "RPBE single point, with a search for lower electronic states, in the DFT code, 4 runs (108 to 109 atoms): 259 to 417 s each on 8 vCPUs (AMD EPYC, Intel Xeon)."]}